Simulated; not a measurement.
{"title": "Diffusion of Re through Ti₂N, as an interstitial", "series": ["Guests in Ti₂N, between the sites", "Re in conducting nitrides, between the sites"], "method": "Plane-wave PAW DFT in our DFT code, in a neutral periodic cell of the ideal crystal, of fixed size, at 0 K, with no zero-point energy or spin–orbit coupling. The learned potential PET-MAD-S 1.6 proposed starting structures, and gives none of the values. r²SCAN relaxed them with quicker settings: a 2×2×2 k-mesh, a smearing of 0.2 eV, coarser grids, larger cores for a host's late metals, and plane waves that fade out around 390 eV. r²SCAN's energies are single points at those structures, on a 6×6×6 mesh (interpolated from a coarser one) with that cutoff at 510 eV and a search for lower electronic and magnetic states, and are extrapolated from a smearing of 0.1 eV to none. PBEsol, RPBE and optB86b-vdW gave single points on the coarse mesh, with spin only where r²SCAN has moments and with those structures stretched to each one's own lattice, and take r²SCAN's correction for the mesh.", "search": "The potential found 17 forms and tried 95 paths between them. r²SCAN then made 26 relaxations, screened the saddles that could matter by single points, and made 17 climbing-image elastic bands, from bent starts. No saddle's vibrations were calculated. The search lets the guest push out a host atom that stays near, but adds no other defect to the ideal crystal. This is diffusion through the perfect lattice, while in a real film grain boundaries are often much faster.", "definitions": "The migration barrier is the highest saddle of the lowest path found on which the guest can travel without end, over the defect's lowest form. The highest saddle over the guest's own element is the solution energy plus the barrier. The guest comes from hexagonal close-packed Re. A relaxation volume is by how much the defect would swell the crystal at a fixed shape (which the bulk modulus also assumes), and directions are on the conventional cell's three axes.", "known_errors": "Interstitials' barriers in compounds haven't been checked against measurements. In tests, a final mesh 1.6 times as dense moved 9 barriers by 0.01 eV on average (0.4% of their size, and 0.03 eV at most), and 21 vacancies' formation energies by 0.03 eV on average (1.4% of their size, and 0.13 eV at most). Cells of twice the size moved 14 barriers by 0.09 eV on average (3.0% of their size, and 0.39 eV at most), and 12 vacancies' formation energies by 0.07 eV on average (2.3% of their size, and 0.29 eV at most). VASP in our DFT code's place moved 7 barriers by 0.01 eV on average (0.3% of their size, and 0.02 eV at most), and 4 vacancies' formation energies by 0.01 eV on average (0.3% of their size, and 0.02 eV at most). The search can miss a lower path or form. Of 53 routes that a test searched again, twice as hard and with other potentials, 4 ended with a saddle or a resting form over 0.1 eV lower, and 2 with one that much higher, by up to 23% of the barrier. ", "doubts": ["Some of these results are doubtful; see the notes after them."], "host": {"name": "Ti₂N", "structure": "anti-rutile", "space_group": "P4_2/mnm (136)", "r²SCAN lattice constants, Å": [4.935, 4.935, 3.023], "r²SCAN bulk modulus, GPa": 217, "supercell": "96 sites, at least 11.57 Å from their images", "formation energy, eV per atom": {"r²SCAN": -1.47, "PBEsol": -1.47, "RPBE": -1.18, "optB86b-vdW": -1.45}, "r²SCAN chemical potentials, in eV from the pure elements'": {"Ti-rich": {"Ti": 0.0, "N": -4.4}, "N-rich": {"Ti": -2.2, "N": 0.0}}}, "values": {"migration barrier, eV": {"r²SCAN": 0.25, "PBEsol": 0.16, "RPBE": 0.18, "optB86b-vdW": 0.14}, "solution energy, eV": {"r²SCAN": 6.02, "PBEsol": 6.02, "RPBE": 5.87, "optB86b-vdW": 5.77}, "highest saddle over the guest's own element, eV": {"r²SCAN": 6.28, "PBEsol": 6.18, "RPBE": 6.05, "optB86b-vdW": 5.91}, "directions": "That barrier is for travel along [0 0 1] or any equivalent.", "migration barrier in all three dimensions, eV": {"r²SCAN": 1.03, "PBEsol": 0.57, "RPBE": 0.92, "optB86b-vdW": 0.65}, "agreement": "r²SCAN, PBEsol, RPBE and optB86b-vdW put the migration barrier from 0.14 to 0.25 eV, a spread of 44% of r²SCAN's value."}, "rates": {"about": "Each is log₁₀ of a rate in s⁻¹, as ν exp(−E/kT) with that functional's energy. ν is 1.1 THz, the frequency in a sine-shaped well of the limiting hop's r²SCAN height, length and mass. That leaves out the entropy and the number of equivalent hops, which can add two or more decades, and an error of 0.1 eV is 0.75 decades at 400 °C. Where the barrier is under a few kT, this law doesn't hold.", "one interstitial's passages over the highest saddle": {"100 °C": {"r²SCAN": 8.6, "PBEsol": 9.8, "RPBE": 9.6, "optB86b-vdW": 10.1}, "400 °C": {"r²SCAN": 10.1, "PBEsol": 10.8, "RPBE": 10.7, "optB86b-vdW": 11.0}, "800 °C": {"r²SCAN": 10.8, "PBEsol": 11.3, "RPBE": 11.2, "optB86b-vdW": 11.4}}}, "the lowest form, in r²SCAN": {"form": "The guest lies off the sites, 0.74 Å from the nearest. Empty or shared site: N (0.7 Å from the guest). An atom of N (3.3 Å from the guest) lies off the sites, 1.96 Å from an atom of Ti.", "guest's nearest atoms' distances, Å": {"Ti": [2.19, 2.25, 2.28, 2.54, 2.59, 2.67]}, "guest's moment, μB": 0.0, "relaxation volume, Å³": 21.2, "atoms around the guest (x y z from it, Å)": "Ti -0.33 1.04 -1.89; Ti -0.41 0.91 2.01; Ti -0.62 -2.19 0.16; Ti 2.15 1.35 0.07; Ti 1.76 -1.14 -1.52; Ti 1.80 -1.10 1.64; Ti -2.70 1.30 0.08; N 0.74 -0.21 -3.08; N 0.72 -2.74 1.66; Ti -0.72 3.22 0.10; N 0.74 -0.23 3.22; N -1.83 2.35 -1.46; N -1.81 2.34 1.63; Ti -0.71 -1.70 -2.92"}, "the highest saddle, in r²SCAN": {"on a hop in which": "the guest moves 1.75 Å", "guest's nearest atoms' distances, Å": {"Ti": [2.22, 2.34, 2.4, 2.41, 2.68, 2.73, 2.76], "N": [2.34, 2.36]}, "guest's moment, μB": 0.0, "relaxation volume, Å³": 15.6, "atoms around the guest (x y z from it, Å)": "Ti -1.19 1.69 0.80; N 0.26 2.15 -0.90; Ti -1.40 -1.57 -1.04; N -2.27 -0.30 0.57; Ti 1.36 -1.90 0.54; Ti 2.02 0.84 -1.01; Ti -1.17 -1.29 2.03; Ti 1.69 0.71 2.03; Ti -0.72 1.11 -2.42; N 2.85 -0.32 0.55; N 0.26 -2.88 -0.96; N 0.25 2.29 2.14; Ti 1.22 -1.72 -2.43; N -2.24 -0.33 -2.49; Ti -3.23 0.67 -0.94; Ti 1.25 3.20 0.55; N 0.27 -2.79 2.07"}, "path": {"about": "Energies here are r²SCAN's with the quicker settings, over form A, which is the lowest with the final ones. These hops can be repeated without end, and each round advances the guest by 1.51 Å along [0 0 1] on average.", "forms": {"A": {"energy, eV": 0.0, "form": "The guest lies off the sites, 0.74 Å from the nearest. Empty or shared site: N (0.7 Å from the guest). An atom of N (3.3 Å from the guest) lies off the sites, 1.96 Å from an atom of Ti."}, "B": {"energy, eV": 0.1, "form": "The guest lies off the sites, 1.31 Å from the nearest. Empty or shared site: Ti (1.3 Å from the guest). An atom of Ti (2.2 Å from the guest) lies off the sites, 2.18 Å from an atom of N."}}, "hops": [{"from": "B", "to": "B", "in which": "the guest moves 1.75 Å", "top, eV": 0.23}]}, "notes_on_the_results": {"doubts": ["With the quicker settings r²SCAN also found a structure 0.48 eV under the lowest interstitial, in which the defect has come apart or disordered the host. It isn't counted."]}, "run_times": ["r²SCAN relaxation of the perfect supercell, in our DFT code (96 atoms): 59 s on 16 vCPUs (AMD EPYC).", "r²SCAN single points at the full cutoff, on the fine mesh with a search for lower electronic states, and on the coarse mesh, in our DFT code (96 atoms): 1,086 s on 16 vCPUs (Intel Xeon).", "single points in PBEsol, RPBE, optB86b-vdW, in our DFT code (96 atoms): 85 s on 8 vCPUs (AMD EPYC).", "relaxations of a reference crystal or molecule in each functional, in our DFT code, 8 runs (2 to 6 atoms): 7 to 43 s each on 8 vCPUs (AMD EPYC).", "a search for forms and paths with the learned potential PET-MAD-S 1.6, which only proposes structures (97 atoms): 1,017 s on 8 vCPUs (AMD EPYC).", "a stretch of the search for the lowest path, which is many r²SCAN relaxations and elastic bands, in our DFT code (97 atoms): 445 s on one H100.", "r²SCAN single points at the full cutoff, on the fine mesh with a search for lower electronic states, and on the coarse mesh, in our DFT code, 7 runs (97 atoms): 29 to 44 s each on one H100.", "single points in PBEsol, RPBE, optB86b-vdW, in our DFT code (97 atoms): 33 s on one H100."]}